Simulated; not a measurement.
{"material": "P4₂/nmc Zn₃P₂(100) on F-43m GaN(110)", "family": "junctions of semiconductors and insulators", "design": {"substrate": "GaN F-43m", "film": "Zn3P2", "fit": 1}, "method": "One abrupt interface between two stoichiometric slabs in vacuum, at 0 K, with the film strained to the substrate. Indices are on the axes of each space group's standard setting. Each crystal was relaxed beforehand in r²SCAN+rVV10 in VASP. The learned potential PET-MAD ranked its faces and endings, and with D3 chose the arrangement, and but for magnetic metals and some other magnets set the film's thinning and inner displacements and each slab's far face, which DFT holds as they are. r²SCAN+rVV10 in our DFT code (PAW, 480 eV, dipole correction) relaxed up to 6 Å on each side of the interface, and the same atoms of each slab alone, for up to three pairs of endings. The values are those of the pair with the highest work of separation less the cost of its two cuts, which is the potential's less what the bare slabs gain in DFT. Band edges are those of the unstrained bulk crystals in HSE06, plus any spin–orbit shift from r²SCAN in VASP, lined up by the atoms' potentials in each slab's middle, and followed to the interface along any field there.", "check_against_measurements": {"summary": "The valence offsets were compared with published measurements on 103 pairs, whatever face was measured, and the conduction offsets on 40, many of them derived from measured gaps. They were 0.91 and 0.93 eV off (root mean square). Half of the valence offsets were within 0.38 eV, but 19 missed by over 1 eV, and the worst by 3.9 eV. Sorted afterwards, those with a face that is said to be made neutral by a partly filled plane, or with a warning of a field, did no better than predicting no change, and those with a gap of over 6 eV were about 1.2 eV off. The work and the dipole are unchecked. About a fifth of the library was added after this comparison: most of its magnets, ordered alloys and semimetals, every crystal of over 24 atoms, and those with Pr, Nd or a noble gas.", "properties": {"valence offset": {"bar": "missed, with a mean error in a change of 0.92 eV, against a bar of 0.35 and 1.76 for predicting no change", "least_change_taken_as_resolved": "0.95 eV"}, "conduction offset": {"bar": "missed, with a mean error in a change of 0.70 eV, against a bar of 0.35 and 1.42 for predicting no change", "least_change_taken_as_resolved": "0.95 eV"}}}, "known_limit": "Our DFT code often warns that a k-mesh, which is shifted off Γ, lacks the crystal's symmetry. For 107 bulk crystals with that warning, the HSE06 gaps were within 0.1 eV of VASP's. Its effect on the slabs is untested.", "warnings": ["Only those faces of Zn₃P₂ that have small cells were tried, so it may have one of lower energy.", "Nothing tests how far the two crystals would react in time, or whether this interface could be grown. Other faces, endings or oxygen contents can give very different values."], "caution": "Some of these results are doubtful; see the notes after them.", "substrate": {"formula": "GaN", "space_group": "F-43m", "lattice_lengths_A": [4.497, 4.497, 4.497], "face": "(110)", "cells_in_the_ending": 1, "outer_planes_before_relaxing": "GaN, GaN at 1.6 Å", "on_the_relaxed_bare_face": "each element's outermost atom lies at a depth of 0.0 Å for N and 0.2 Å for Ga", "hse06_gap_eV": 3.0, "r2scan_rvv10_gap_without_spin_orbit_coupling_eV": 2.14, "spin_orbit_coupling_included": true, "bare_ionisation_energy_eV": 6.66, "bare_electron_affinity_eV": 3.66}, "film": {"formula": "Zn3P2", "space_group": "P4_2/nmc", "lattice_lengths_A": [7.996, 7.996, 11.306], "face": "(100)", "cells_in_the_ending": 1, "outer_planes_before_relaxing": "Zn₄P₄, Zn₂ at 0.5 Å, Zn₆P₄ at 2.3 Å", "on_the_relaxed_bare_face": "each element's outermost atom lies at a depth of 0.0 Å for P and 0.2 Å for Zn", "note": "The lattice lengths are the unstrained crystal's, and the bare levels the strained film's.", "hse06_gap_eV": 1.17, "r2scan_rvv10_gap_without_spin_orbit_coupling_eV": 0.67, "spin_orbit_coupling_included": true, "bare_ionisation_energy_eV": 5.25, "bare_electron_affinity_eV": 4.08}, "fit": "1 cell of Zn₃P₂(100) on 6 of GaN(110), with [010] along [1-1-1], in 85.8 Å² and 264 atoms; the film is strained by −2.6% and −2.6% in the plane and +1.8% along its normal", "values": {"valence_offset_eV": 1.95, "conduction_offset_eV": 0.12, "work_of_separation_J_per_m2": 1.5, "shortest_distance_across_A": 1.77, "interface_dipole_eV": 0.53, "alignment": "between types I and II, as the two conduction edges are nearly level"}, "standard_errors": {}, "definitions": {"valence_offset_eV": "The film's valence edge less the substrate's.", "conduction_offset_eV": "The film's conduction edge less the substrate's.", "work_of_separation_J_per_m2": "The energy to part the interface into two relaxed slabs, with the film still strained.", "shortest_distance_across_A": "The shortest distance between an atom of the substrate and one of the film.", "interface_dipole_eV": "How far joining raises the film's levels against the substrate's, from where a common vacuum level puts them."}, "search": ["the learned potential PET-MAD, with D3's dispersion, relaxed 96 placings of 3 pairs of endings, and has a work of separation of 1.57 J/m² for this one", "GaN ends, before relaxing and in one cell of its face, in GaN, GaN at 1.6 Å", "Zn₃P₂ ends, before relaxing and in one cell of its face, in Zn₄P₄, Zn₂ at 0.5 Å, Zn₆P₄ at 2.3 Å"], "other_endings": ["in the same DFT with Zn₃P₂ ending in Zn₆P₄, Zn₄P₄ at 1.9 Å, Zn₂ at 2.3 Å, which ranks 0.14 J/m² behind: valence offset +1.95 eV, conduction offset +0.12 eV, dipole +0.40 eV and work of separation 1.36 J/m², with a bare ionisation energy of 5.11 eV for Zn₃P₂ and P–N nearest across (its joined cell's furthest atom, of Zn, moved 1.37 Å; less sure, for a rearranged joined cell)", "in the same DFT with Zn₃P₂ ending in Zn₃P₂, Zn₆P₄ at 2.0 Å (the cut goes through a plane of Zn₆P₄, and leaves it partly filled, with Zn₃P₂), which ranks 0.35 J/m² behind: valence offset +1.81 eV, conduction offset −0.02 eV, dipole +0.49 eV and work of separation 1.11 J/m², with a bare ionisation energy of 5.34 eV for Zn₃P₂ and P–N nearest across (its joined cell's furthest atom, of Zn, moved 2.48 Å; less sure, for a rearranged joined cell)"], "bonding": "shortest distance across 1.77 Å (P–N, the film's atom first); contacts within 1.17 times their covalent radii and 0.7 Å of both atoms' shortest: P–N 2.3 per nm² at 1.77–1.80 Å, Zn–N 4.7 per nm² at 1.94–2.00 Å, Zn–Ga 2.3 per nm² at 2.31–2.53 Å, P–Ga 2.3 per nm² at 2.35–2.36 Å", "structure": {"cell_A": [[6.359, 4.497, 0.0], [-6.359, 8.993, 0.0], [0.0, 0.0, 56.0]], "symbols": "Ga N Ga N Ga N Ga N Ga N Ga N Ga N Ga N Ga N Ga N Ga N Ga N Ga N Ga N Ga N Ga N Ga N Ga N Ga N Ga N Ga N Ga N Ga N Ga N Ga N Ga N Ga N Ga N Ga N Ga N Ga N Ga N Ga N Ga N Ga N Ga N Ga N Ga N Ga N Ga N Ga N Ga N Ga N Ga N Ga N Ga N Ga N Ga N Ga N Ga N Ga N Ga N Ga N Ga N Ga N Ga N Ga N Ga N Ga N Ga N Ga N Ga N Ga N Ga N Ga N Ga N Ga N Ga N Ga N Ga N Ga N Ga N Zn Zn Zn Zn Zn Zn P P P P Zn Zn P P Zn Zn P P Zn Zn Zn Zn Zn Zn Zn Zn P P P P Zn Zn P P Zn Zn P P Zn Zn Zn Zn Zn Zn Zn Zn P P P P Zn Zn P P Zn Zn P P Zn Zn Zn Zn Zn Zn Zn Zn P P P P Zn Zn P P Zn Zn P P Zn Zn Zn Zn Zn Zn Zn Zn P P P P Zn Zn P P Zn Zn P P Zn Zn Zn Zn Zn Zn Zn Zn P P P P Zn Zn P P Zn Zn P P Zn Zn", "substrate_atoms": 144, "positions_from_the_learned_potential_A": [[-1.59, 6.96, 7.27], [0.0, 7.86, 7.04], [-3.18, 4.51, 8.6], [-1.59, 5.61, 8.64], [-1.59, 6.75, 10.25], [-3.18, 7.88, 10.23], [-3.18, 4.5, 11.82], [-1.59, 5.62, 11.82], [-1.59, 6.74, 13.41], [-3.18, 7.87, 13.41], [-0.0, 4.5, 15.0], [-1.59, 5.62, 15.0], [-1.59, 6.74, 16.59], [-0.0, 7.87, 16.59], [-3.18, 4.5, 18.18], [-1.59, 5.62, 18.18], [-1.59, 6.75, 19.76], [-3.18, 7.86, 19.77], [-3.18, 4.51, 21.33], [-1.6, 5.65, 21.38], [-1.6, 6.77, 22.99], [-3.17, 7.9, 22.99], [-3.03, 4.32, 24.44], [-1.59, 5.54, 24.5], [-1.59, 11.46, 7.27], [0.0, 12.35, 7.04], [-3.18, 9.01, 8.6], [-1.59, 10.11, 8.64], [-1.59, 11.25, 10.25], [3.18, 3.38, 10.23], [-3.18, 8.99, 11.82], [-1.59, 10.12, 11.82], [-1.59, 11.24, 13.41], [3.18, 3.37, 13.41], [-0.0, 8.99, 15.0], [-1.59, 10.12, 15.0], [-1.59, 11.24, 16.59], [-0.0, 12.37, 16.59], [-3.18, 8.99, 18.18], [-1.59, 10.12, 18.18], [-1.59, 11.24, 19.75], [3.17, 3.37, 19.76], [-3.17, 8.99, 21.34], [-1.6, 10.13, 21.35], [-1.59, 11.29, 22.9], [3.17, 3.42, 22.96], [-3.2, 9.14, 24.52], [-1.58, 10.24, 24.51], [1.59, 2.47, 7.27], [3.18, 3.36, 7.04], [0.0, 0.02, 8.6], [-4.77, 10.11, 8.64], [1.59, 2.26, 10.25], [0.0, 3.38, 10.23], [0.0, 0.0, 11.82], [1.59, 1.12, 11.82], [1.59, 2.25, 13.41], [0.0, 3.37, 13.41], [-3.18, 8.99, 15.0], [1.59, 1.12, 15.0], [1.59, 2.25, 16.59], [3.18, 3.37, 16.59], [0.0, 0.0, 18.18], [1.59, 1.12, 18.18], [1.59, 2.25, 19.74], [-0.01, 3.37, 19.75], [-6.33, 8.97, 21.35], [-4.76, 10.11, 21.32], [1.59, 2.24, 22.87], [-0.0, 3.35, 22.84], [-0.03, 13.42, 24.61], [1.5, 1.1, 24.42], [1.59, 6.96, 7.27], [3.18, 7.86, 7.04], [0.0, 4.51, 8.6], [1.59, 5.61, 8.64], [1.59, 6.75, 10.25], [0.0, 7.88, 10.23], [-0.0, 4.5, 11.82], [1.59, 5.62, 11.82], [1.59, 6.74, 13.41], [0.0, 7.87, 13.41], [3.18, 4.5, 15.0], [1.59, 5.62, 15.0], [1.59, 6.74, 16.59], [3.18, 7.87, 16.59], [-0.0, 4.5, 18.18], [1.59, 5.62, 18.18], [1.59, 6.76, 19.75], [0.0, 7.88, 19.78], [-0.01, 4.52, 21.29], [1.57, 5.63, 21.33], [1.52, 6.75, 22.9], [-0.02, 7.91, 22.98], [-0.05, 4.44, 24.4], [1.49, 5.62, 24.49], [-4.77, 6.96, 7.27], [-3.18, 7.86, 7.04], [0.0, 9.01, 8.6], [1.59, 10.11, 8.64], [-4.77, 6.75, 10.25], [0.0, 12.38, 10.23], [-0.0, 8.99, 11.82], [1.59, 10.12, 11.82], [1.59, 11.24, 13.41], [0.0, 12.37, 13.41], [3.18, 8.99, 15.0], [1.59, 10.12, 15.0], [-4.77, 6.74, 16.59], [-3.18, 7.87, 16.59], [-0.0, 8.99, 18.18], [1.59, 10.12, 18.18], [1.59, 11.24, 19.77], [0.0, 12.35, 19.77], [-0.01, 9.02, 21.36], [1.59, 10.13, 21.41], [-4.73, 6.77, 22.99], [0.02, 12.35, 22.97], [-0.06, 9.05, 24.54], [1.73, 9.96, 24.68], [-1.59, 2.47, 7.27], [0.0, 3.36, 7.04], [3.18, 4.51, 8.6], [4.77, 5.61, 8.64], [-1.59, 2.26, 10.25], [3.18, 7.88, 10.23], [3.18, 4.5, 11.82], [4.77, 5.62, 11.82], [4.77, 6.74, 13.41], [3.18, 7.87, 13.41], [6.36, 4.5, 15.0], [4.77, 5.62, 15.0], [-1.59, 2.25, 16.59], [-0.0, 3.37, 16.59], [3.18, 4.5, 18.18], [4.77, 5.62, 18.18], [4.77, 6.74, 19.74], [3.18, 7.87, 19.77], [3.16, 4.5, 21.32], [4.78, 5.57, 21.31], [-1.57, 2.23, 22.82], [3.16, 7.79, 22.87], [3.12, 4.6, 24.49], [4.75, 5.71, 24.51], [0.3, 7.04, 48.17], [2.69, 8.73, 48.18], [1.22, 11.63, 48.43], [-1.95, 9.38, 48.42], [-1.47, 2.77, 48.14], [0.95, 4.48, 48.15], [-1.17, 4.9, 48.9], [-4.09, 9.04, 48.93], [-0.94, 11.32, 48.88], [2.42, 6.57, 48.96], [1.34, 1.37, 47.33], [4.5, 3.64, 47.28], [-0.96, 8.06, 46.58], [2.15, 10.25, 46.59], [-1.7, 5.66, 46.65], [2.9, 5.9, 46.69], [2.25, 3.41, 46.61], [5.46, 5.68, 46.61], [-3.39, 8.05, 46.61], [-0.25, 10.36, 46.55], [1.31, 4.35, 44.59], [-1.48, 2.39, 44.59], [-0.03, 13.44, 44.56], [-3.23, 11.16, 44.57], [2.71, 9.09, 44.6], [-0.05, 7.15, 44.59], [2.26, 6.8, 44.65], [-0.97, 11.37, 44.59], [-4.13, 9.08, 44.63], [-1.0, 4.67, 44.65], [-0.06, 10.08, 42.88], [-3.28, 7.88, 42.87], [2.25, 3.46, 42.6], [5.41, 5.72, 42.6], [2.91, 5.88, 42.6], [-1.62, 5.52, 42.57], [-0.95, 7.94, 42.57], [2.25, 10.19, 42.57], [4.59, 3.52, 42.31], [1.37, 1.32, 42.3], [-0.02, 7.04, 40.55], [2.79, 9.03, 40.55], [1.4, 11.46, 40.56], [-1.82, 9.2, 40.56], [-1.45, 2.31, 40.55], [1.36, 4.27, 40.55], [-0.95, 4.59, 40.55], [-4.1, 9.07, 40.55], [-0.88, 11.28, 40.55], [2.28, 6.76, 40.55], [1.36, 1.33, 38.81], [4.59, 3.52, 38.79], [-0.95, 7.95, 38.53], [2.24, 10.19, 38.53], [-1.62, 5.53, 38.54], [2.91, 5.88, 38.49], [2.25, 3.46, 38.5], [5.41, 5.71, 38.5], [-3.29, 7.89, 38.23], [-0.07, 10.09, 38.23], [1.32, 4.36, 36.48], [-1.49, 2.38, 36.48], [6.25, 4.44, 36.48], [3.11, 2.2, 36.48], [2.75, 9.09, 36.48], [-0.06, 7.13, 36.48], [2.25, 6.82, 36.47], [-0.97, 11.32, 36.48], [-4.19, 9.12, 36.48], [-0.98, 4.65, 36.48], [-0.06, 10.08, 34.73], [-3.28, 7.88, 34.72], [2.25, 3.46, 34.46], [5.41, 5.72, 34.46], [2.91, 5.88, 34.46], [-1.62, 5.52, 34.43], [-0.95, 7.94, 34.42], [2.25, 10.19, 34.43], [4.59, 3.52, 34.17], [1.37, 1.32, 34.16], [-0.02, 7.04, 32.4], [2.79, 9.03, 32.41], [1.4, 11.46, 32.41], [-1.82, 9.2, 32.41], [-1.45, 2.31, 32.41], [1.36, 4.27, 32.41], [-0.95, 4.59, 32.41], [-4.1, 9.07, 32.41], [-0.88, 11.28, 32.41], [2.28, 6.76, 32.4], [1.38, 1.23, 30.53], [4.69, 3.59, 30.62], [-1.06, 7.91, 30.47], [2.26, 10.1, 30.36], [-1.64, 5.37, 30.35], [2.99, 5.82, 30.38], [2.31, 3.43, 30.44], [5.44, 5.78, 30.32], [-3.38, 7.8, 30.08], [-0.09, 10.03, 30.29], [1.51, 4.41, 28.47], [-1.47, 2.29, 28.24], [0.37, 12.67, 27.0], [-3.13, 10.98, 28.25], [2.83, 9.14, 28.2], [0.12, 6.97, 28.75], [2.4, 6.85, 28.28], [-0.92, 11.44, 28.59], [-4.33, 9.06, 28.39], [-0.87, 4.64, 28.25], [0.24, 9.8, 27.57], [-3.0, 8.18, 26.7], [2.7, 3.6, 26.6], [-1.42, 2.46, 25.74], [1.42, 6.51, 26.2], [-1.78, 5.87, 26.45], [-0.55, 7.91, 26.57], [-4.33, 6.15, 26.3], [-1.59, 11.55, 25.99], [1.01, 2.33, 25.84]], "relaxed_positions_A": [[-1.59, 6.96, 7.27], [0.0, 7.86, 7.04], [-3.18, 4.51, 8.6], [-1.59, 5.61, 8.64], [-1.59, 6.75, 10.25], [-3.18, 7.88, 10.23], [-3.18, 4.5, 11.82], [-1.59, 5.62, 11.82], [-1.59, 6.74, 13.41], [-3.18, 7.87, 13.41], [0.0, 4.5, 15.0], [-1.59, 5.62, 15.0], [-1.59, 6.74, 16.59], [0.0, 7.87, 16.59], [-3.18, 4.5, 18.18], [-1.59, 5.62, 18.18], [-1.59, 6.75, 19.78], [-3.18, 7.86, 19.77], [-3.18, 4.51, 21.34], [-1.6, 5.64, 21.38], [-1.62, 6.77, 23.02], [-3.18, 7.9, 22.99], [-3.04, 4.3, 24.45], [-1.6, 5.52, 24.51], [-1.59, 11.46, 7.27], [0.0, 12.35, 7.04], [-3.18, 9.01, 8.6], [-1.59, 10.11, 8.64], [-1.59, 11.25, 10.25], [3.18, 3.38, 10.23], [-3.18, 8.99, 11.82], [-1.59, 10.12, 11.82], [-1.59, 11.24, 13.41], [3.18, 3.37, 13.41], [0.0, 8.99, 15.0], [-1.59, 10.12, 15.0], [-1.59, 11.24, 16.59], [0.0, 12.37, 16.59], [-3.18, 8.99, 18.18], [-1.59, 10.12, 18.18], [-1.59, 11.24, 19.76], [3.17, 3.37, 19.76], [-3.18, 8.98, 21.37], [-1.6, 10.12, 21.34], [-1.59, 11.28, 22.92], [3.17, 3.42, 22.95], [-3.22, 9.1, 24.63], [-1.56, 10.23, 24.49], [1.59, 2.47, 7.27], [3.18, 3.36, 7.04], [0.0, 0.02, 8.6], [-4.77, 10.11, 8.64], [1.59, 2.26, 10.25], [0.0, 3.38, 10.23], [0.0, 0.0, 11.82], [1.59, 1.12, 11.82], [1.59, 2.25, 13.41], [0.0, 3.37, 13.41], [-3.18, 8.99, 15.0], [1.59, 1.12, 15.0], [1.59, 2.25, 16.59], [3.18, 3.37, 16.59], [0.0, 0.0, 18.18], [1.59, 1.12, 18.18], [1.59, 2.25, 19.75], [-0.01, 3.37, 19.75], [-6.32, 8.97, 21.36], [-4.76, 10.11, 21.31], [1.59, 2.25, 22.88], [-0.01, 3.35, 22.83], [-0.01, 13.4, 24.62], [1.48, 1.11, 24.39], [1.59, 6.96, 7.27], [3.18, 7.86, 7.04], [0.0, 4.51, 8.6], [1.59, 5.61, 8.64], [1.59, 6.75, 10.25], [0.0, 7.88, 10.23], [0.0, 4.5, 11.82], [1.59, 5.62, 11.82], [1.59, 6.74, 13.41], [0.0, 7.87, 13.41], [3.18, 4.5, 15.0], [1.59, 5.62, 15.0], [1.59, 6.74, 16.59], [3.18, 7.87, 16.59], [0.0, 4.5, 18.18], [1.59, 5.62, 18.18], [1.59, 6.76, 19.76], [-0.0, 7.88, 19.78], [-0.02, 4.52, 21.31], [1.57, 5.63, 21.33], [1.52, 6.74, 22.93], [-0.02, 7.9, 22.97], [-0.06, 4.41, 24.44], [1.49, 5.6, 24.5], [-4.77, 6.96, 7.27], [-3.18, 7.86, 7.04], [0.0, 9.01, 8.6], [1.59, 10.11, 8.64], [-4.77, 6.75, 10.25], [0.0, 12.38, 10.23], [0.0, 8.99, 11.82], [1.59, 10.12, 11.82], [1.59, 11.24, 13.41], [0.0, 12.37, 13.41], [3.18, 8.99, 15.0], [1.59, 10.12, 15.0], [-4.77, 6.74, 16.59], [-3.18, 7.87, 16.59], [0.0, 8.99, 18.18], [1.59, 10.12, 18.18], [1.59, 11.23, 19.79], [0.0, 12.35, 19.76], [-0.02, 9.01, 21.37], [1.59, 10.12, 21.42], [-4.73, 6.76, 23.03], [0.02, 12.35, 22.96], [-0.08, 9.03, 24.56], [1.72, 9.93, 24.69], [-1.59, 2.47, 7.27], [0.0, 3.36, 7.04], [3.18, 4.51, 8.6], [4.77, 5.61, 8.64], [-1.59, 2.26, 10.25], [3.18, 7.88, 10.23], [3.18, 4.5, 11.82], [4.77, 5.62, 11.82], [4.77, 6.74, 13.41], [3.18, 7.87, 13.41], [6.36, 4.5, 15.0], [4.77, 5.62, 15.0], [-1.59, 2.25, 16.59], [0.0, 3.37, 16.59], [3.18, 4.5, 18.18], [4.77, 5.62, 18.18], [4.77, 6.74, 19.75], [3.18, 7.87, 19.76], [3.16, 4.5, 21.34], [4.78, 5.57, 21.3], [-1.57, 2.21, 22.83], [3.16, 7.77, 22.86], [3.12, 4.57, 24.52], [4.76, 5.69, 24.5], [0.33, 7.03, 48.22], [2.72, 8.72, 48.23], [1.25, 11.62, 48.47], [-1.92, 9.37, 48.47], [-1.44, 2.76, 48.19], [0.98, 4.47, 48.19], [-1.14, 4.89, 48.95], [-4.06, 9.02, 48.98], [-0.91, 11.3, 48.93], [2.45, 6.56, 49.01], [1.37, 1.35, 47.38], [4.53, 3.63, 47.33], [-0.93, 8.05, 46.63], [2.18, 10.24, 46.64], [-1.67, 5.64, 46.7], [2.93, 5.89, 46.74], [2.28, 3.4, 46.66], [5.49, 5.66, 46.66], [-3.36, 8.04, 46.66], [-0.22, 10.35, 46.6], [1.34, 4.34, 44.64], [-1.45, 2.38, 44.64], [-0.0, 13.42, 44.61], [-3.2, 11.15, 44.62], [2.74, 9.08, 44.64], [-0.02, 7.14, 44.64], [2.29, 6.78, 44.7], [-0.94, 11.35, 44.64], [-4.1, 9.07, 44.68], [-0.97, 4.65, 44.7], [-0.03, 10.07, 42.93], [-3.25, 7.87, 42.92], [2.28, 3.45, 42.65], [5.44, 5.7, 42.65], [2.94, 5.87, 42.65], [-1.59, 5.51, 42.62], [-0.92, 7.93, 42.62], [2.28, 10.18, 42.62], [4.62, 3.51, 42.36], [1.4, 1.31, 42.35], [0.01, 7.03, 40.6], [2.82, 9.01, 40.6], [1.43, 11.44, 40.61], [-1.79, 9.18, 40.61], [-1.42, 2.3, 40.6], [1.39, 4.26, 40.6], [-0.92, 4.58, 40.6], [-4.07, 9.06, 40.6], [-0.85, 11.26, 40.6], [2.31, 6.75, 40.6], [1.39, 1.31, 38.85], [4.62, 3.51, 38.84], [-0.92, 7.93, 38.58], [2.27, 10.18, 38.58], [-1.59, 5.51, 38.58], [2.94, 5.87, 38.54], [2.28, 3.45, 38.55], [5.44, 5.7, 38.54], [-3.26, 7.88, 38.28], [-0.04, 10.07, 38.28], [1.35, 4.34, 36.53], [-1.46, 2.37, 36.53], [6.28, 4.43, 36.52], [3.14, 2.19, 36.53], [2.78, 9.08, 36.53], [-0.03, 7.12, 36.53], [2.28, 6.81, 36.52], [-0.94, 11.31, 36.53], [-4.16, 9.11, 36.52], [-0.95, 4.64, 36.53], [-0.03, 10.07, 34.78], [-3.25, 7.87, 34.77], [2.28, 3.45, 34.51], [5.44, 5.7, 34.51], [2.94, 5.87, 34.51], [-1.59, 5.51, 34.48], [-0.92, 7.93, 34.47], [2.28, 10.18, 34.47], [4.62, 3.51, 34.22], [1.4, 1.31, 34.21], [0.01, 7.03, 32.45], [2.82, 9.01, 32.45], [1.43, 11.44, 32.46], [-1.79, 9.18, 32.46], [-1.42, 2.3, 32.45], [1.39, 4.26, 32.46], [-0.92, 4.58, 32.46], [-4.07, 9.06, 32.46], [-0.85, 11.26, 32.46], [2.31, 6.75, 32.45], [1.41, 1.18, 30.59], [4.69, 3.58, 30.64], [-1.0, 7.91, 30.49], [2.29, 10.09, 30.39], [-1.59, 5.36, 30.39], [3.03, 5.8, 30.45], [2.31, 3.4, 30.46], [5.48, 5.76, 30.36], [-3.33, 7.79, 30.1], [-0.06, 10.07, 30.33], [1.55, 4.43, 28.5], [-1.41, 2.27, 28.29], [0.44, 12.65, 27.0], [-3.12, 10.98, 28.35], [2.83, 9.12, 28.26], [0.18, 6.95, 28.77], [2.47, 6.81, 28.31], [-0.88, 11.45, 28.58], [-4.31, 9.06, 28.45], [-0.86, 4.63, 28.26], [0.25, 9.71, 27.66], [-3.01, 8.17, 26.73], [2.73, 3.56, 26.61], [-1.43, 2.46, 25.73], [1.46, 6.51, 26.22], [-1.81, 5.89, 26.47], [-0.5, 7.87, 26.56], [-4.35, 6.11, 26.34], [-1.58, 11.44, 26.04], [1.03, 2.28, 25.87]], "largest_force_eV_per_A": 0.077}, "notes_on_the_results": {"warnings": ["The joined cell has rearranged, moving an atom of Zn in Zn₃P₂ by 1.7 Å, and another search could end elsewhere.", "The crystals have begun to react or mix, and the values include that. These atoms have lost at least half of their shortest bonds to their own crystal, and are bonded to the other: 1 P of Zn₃P₂ (from Zn to N)."]}, "run_times": ["structure search with the learned potential PET-MAD and D3 (264 atoms): 2,017 s on 16 vCPUs (AMD EPYC).", "r²SCAN+rVV10 potentials and edges of a bulk crystal in our DFT code, 2 runs (2 to 40 atoms): 6 to 21 s each on 16 vCPUs (AMD EPYC).", "HSE06 band edges of a bulk crystal in our DFT code (2 atoms): 4 s on 16 vCPUs (AMD EPYC).", "HSE06 band edges of a bulk crystal in our DFT code (40 atoms): 12 s on 60 vCPUs (AMD EPYC).", "r²SCAN+rVV10 relaxation of a slab in our DFT code, 7 runs (120 to 264 atoms): 141 to 2,841 s each on 16 vCPUs (Intel Xeon).", "r²SCAN+rVV10 single point of a slab in our DFT code, 3 runs (264 atoms): 186 to 217 s each on 60 vCPUs (Intel Xeon).", "r²SCAN+rVV10 single point of a slab in our DFT code, 4 runs (120 to 144 atoms): 133 to 184 s each on 16 vCPUs (Intel Xeon)."]}